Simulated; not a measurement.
{"formula": "La4Mg7Si6", "space_group": "C2/m", "property": "plasma frequency and Fermi velocity", "method": {"name": "r²SCAN", "program": "The DFT code and BoltzTraP2 26.3.1", "known_error": "In our tests on 28 metals, its plasma frequencies missed the measured ones by 13% in the median and were mostly too high, most of all in the magnets Fe and FeSn, at 1.7 and 2.6 times the measured."}, "notes": ["BoltzTraP2 interpolated the bands from 1130 irreducible k-points. The sums over the Fermi surface are at 300 K, without spin–orbit coupling. The plasma frequency is Drude's, unscreened. All electrons are taken to have one mean free path λ, which isn't calculated. Correlations that make electrons heavier are left out.", "These are the figures of the magnetic order that is given, and can change much with that order."], "caution": "The crystal's structure or ground state is in some doubt; see the notes after the results.", "values": {"plasma_frequency_eV": 1.9, "rms_fermi_velocity_1e5_m_per_s": 3.09, "resistivity_times_mean_free_path_1e-16_ohm_m2": 45.7, "lowest_plasma_frequency_eV": 1.43, "highest_plasma_frequency_eV": 2.33, "resistivity_times_mean_free_path_along_best_axis_1e-16_ohm_m2": 32.1, "resistivity_times_mean_free_path_along_worst_axis_1e-16_ohm_m2": 75.4, "spin_polarisation_of_current_percent": -4}, "structure": {"cell": {"a": 16.803, "b": 4.447, "c": 12.591, "beta": 122.2}, "sites": [["La", "4i", 0.1301, 0, 0.3405], ["La", "4i", 0.2334, 0, 0.1111], ["Mg", "2a", 0, 0, 0], ["Mg", "4i", 0.1885, 0, 0.6565], ["Mg", "4i", 0.4416, 0, 0.1073], ["Mg", "4i", 0.4615, 0, 0.3625], ["Si", "4i", 0.1052, 0, 0.8087], ["Si", "4i", 0.352, 0, 0.4702], ["Si", "4i", 0.3808, 0, 0.8526]], "relaxed_in": "r²SCAN", "starting_structure": "a guess, made by putting other elements into another crystal's structure, and relaxing or resizing it with learned potentials"}, "ground_state": {"method": "r²SCAN", "program": "dft", "energy_above_hull_meV_per_atom": 8, "magnetic_order": "ferromagnetic", "kind_of_order_is_decided_in_this_method": false}, "notes_on_the_results": {"notes": ["The plasma frequency is 2.33 eV along b, 1.84 at 13° from [10−1] and 1.43 at 6° from [101], with a root mean square of 1.90.", "The resistivity times λ is 32.1 × 10⁻¹⁶ Ω m² along b, 47.1 at 12° from [10−1] and 75.4 at 7° from [101], with a harmonic mean of 45.7.", "The mean plasma frequency is 1.32 eV for the majority spin and 1.37 eV for the minority spin, which add in squares. In these sums the two spins have 0.22 and 0.12 states per eV and atom, with root-mean-square velocities of 2.64 and 3.80 × 10⁵ m/s. With one relaxation time, the current's spin polarisation is 4%, in favour of the minority spin.", "The remaining notes are on the crystal's structure and ground state.", "The magnetic order is undecided, since a rougher run with opposed spins, which are slight within the atomic spheres, ended near or below parallel spins and wasn't followed up. DFT often gives a metal weak moments that the real one lacks, so this one's may not be real."]}, "run_times": {"this_property": ["r²SCAN single point with band energies, 8 runs (17 atoms, 240 k-points, spin-polarised): from 51 s (bands at 64 k-points) to 96 s (bands at 565 k-points) on 16 vCPUs (AMD EPYC), summing to 10 min.", "BoltzTraP2, band interpolation and Boltzmann transport, 4 runs (17 atoms): from 3 s (11 bands, 64 irreducible k-points) to 7 s (12 bands, 1,130 irreducible k-points) on 4 vCPUs (AMD EPYC), summing to 17 s.", "Together these used 2.8 vCPU-hours."]}}